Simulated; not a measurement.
{"series": "Paramagnetic pairs with Si on a site of Ge in quartz-type GeO₂, at the charge 0", "what_changes": "its partner (a small v is a vacancy)", "about": "These values are gathered from the members' own records, and the series may have further members that aren't given here. A pair of members is compared in the methods that have both. The methods disagree on it if two put it in opposite orders, each by more than any stated margin, and it's otherwise too close to tell if one is within that margin. Signs are counted likewise. A percentage is null where the mean size is within the margin. Agreement between methods doesn't show that they're right.", "quantities": [{"quantity": "the principal hyperfine coupling of ⁷³Ge, for the shell and along the axis where it's largest in HSE06, in MHz", "methods_and_checks": ["These are calculated by DFT in VASP, in HSE06, a dielectric-dependent PBE0, r²SCAN and PBEsol, all at HSE06's static structure, with no spin–orbit coupling. Even in the hybrids, a small isotropic part can be off by tens of per cent or more for that reason, as each record's tests on radicals show. Each cell has one k-point. For the same spin density a coupling goes as 1/S. Against measured couplings, HSE06's median error in size was 7% for nuclei other than transition-metal guests' own, which passed our check, and 39% for those, which missed it: d³ and d⁵ ions were too small, and the d⁷ and d⁸ ions of Co, Ni and Cu too large."], "members": [{"member": "Al_Ge, S = 1/2", "HSE06": 15.2, "DD-PBE0": 15.9, "r²SCAN": 14.5, "PBEsol": 12.1}, {"member": "F_O, S = 1/2", "note": "never the lowest charge", "HSE06": -809.0, "DD-PBE0": -830.0, "r²SCAN": -785.0, "PBEsol": -714.0}, {"member": "Y_Ge, S = 1/2", "note": "perhaps not the lowest state", "HSE06": 21.1, "DD-PBE0": 21.8, "r²SCAN": 20.9, "PBEsol": 19.0}], "agreement": {"margin": 1.0, "all methods": {"on_each_member's_sign": {"agree": 3, "disagree": 0}, "on_each_pair's_order": {"agree": 3, "disagree": 0}}, "DD-PBE0 against HSE06": {"on_each_member's_sign": {"agree": 3, "disagree": 0}, "on_each_pair's_order": {"agree": 3, "disagree": 0}, "mean_difference": -6.53, "mean_absolute_difference_as_percent_of_the_mean_size": 2.6, "mean_absolute_difference_in_changes_between_members_as_percent_of_their_mean_size": 2.6}, "r²SCAN against HSE06": {"on_each_member's_sign": {"agree": 3, "disagree": 0}, "on_each_pair's_order": {"agree": 3, "disagree": 0}, "mean_difference": 7.7, "mean_absolute_difference_as_percent_of_the_mean_size": 2.9, "mean_absolute_difference_in_changes_between_members_as_percent_of_their_mean_size": 3.0}, "PBEsol against HSE06": {"on_each_member's_sign": {"agree": 3, "disagree": 0}, "on_each_pair's_order": {"agree": 3, "disagree": 0}, "mean_difference": 29.9, "mean_absolute_difference_as_percent_of_the_mean_size": 11.9, "mean_absolute_difference_in_changes_between_members_as_percent_of_their_mean_size": 11.8}}}, {"quantity": "the principal hyperfine coupling of ¹⁷O, for the shell and along the axis where it's largest in HSE06, in MHz", "methods_and_checks": ["These are calculated by DFT in VASP, in HSE06, a dielectric-dependent PBE0, r²SCAN and PBEsol, all at HSE06's static structure, with no spin–orbit coupling. Even in the hybrids, a small isotropic part can be off by tens of per cent or more for that reason, as each record's tests on radicals show. Each cell has one k-point. For the same spin density a coupling goes as 1/S. Against measured couplings, HSE06's median error in size was 7% for nuclei other than transition-metal guests' own, which passed our check, and 39% for those, which missed it: d³ and d⁵ ions were too small, and the d⁷ and d⁸ ions of Co, Ni and Cu too large."], "members": [{"member": "Al_Ge, S = 1/2", "HSE06": -291.0, "DD-PBE0": -320.0, "r²SCAN": -286.0, "PBEsol": -180.0}, {"member": "F_O, S = 1/2", "note": "never the lowest charge", "HSE06": -123.0, "DD-PBE0": -124.0, "r²SCAN": -128.0, "PBEsol": -119.0}, {"member": "Y_Ge, S = 1/2", "note": "perhaps not the lowest state", "HSE06": -314.0, "DD-PBE0": -327.0, "r²SCAN": -348.0, "PBEsol": -228.0}], "agreement": {"margin": 1.0, "all methods": {"on_each_member's_sign": {"agree": 3, "disagree": 0}, "on_each_pair's_order": {"agree": 3, "disagree": 0}}, "DD-PBE0 against HSE06": {"on_each_member's_sign": {"agree": 3, "disagree": 0}, "on_each_pair's_order": {"agree": 3, "disagree": 0}, "mean_difference": -14.3, "mean_absolute_difference_as_percent_of_the_mean_size": 5.9, "mean_absolute_difference_in_changes_between_members_as_percent_of_their_mean_size": 14.7}, "r²SCAN against HSE06": {"on_each_member's_sign": {"agree": 3, "disagree": 0}, "on_each_pair's_order": {"agree": 3, "disagree": 0}, "mean_difference": -11.3, "mean_absolute_difference_as_percent_of_the_mean_size": 6.0, "mean_absolute_difference_in_changes_between_members_as_percent_of_their_mean_size": 20.4}, "PBEsol against HSE06": {"on_each_member's_sign": {"agree": 3, "disagree": 0}, "on_each_pair's_order": {"agree": 3, "disagree": 0}, "mean_difference": 67.0, "mean_absolute_difference_as_percent_of_the_mean_size": 27.6, "mean_absolute_difference_in_changes_between_members_as_percent_of_their_mean_size": 56.0}}}]}